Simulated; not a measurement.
{"step": "RuOF3* → RuOF2* + F*", "face": "Ru(0001)", "method": "r²SCAN+rVV10 single points in two plane-wave PAW programs, our DFT code and VASP 6.6.1 (at 600 eV, mostly on its GW or hard potentials, with real-space projectors and from a rough start in RPBE), on a saddle and the minima on its two sides, as rev-vdW-DF2 made them from a learned potential's path. They share the slab of 64 atoms, the k-mesh and the smearing. Both values are without spin, so that they can be compared. rev-vdW-DF2 found no moment at the saddle, though r²SCAN may have a lower, magnetic state. The minima needn't be the lowest states of the reactants and products, and a star marks what is adsorbed. This tests the programs, and says nothing of the functional's own error.", "bonded": {"before": "Ru to 3 Ru; F to 1 Ru (×2); O to 2 Ru", "top": "Ru to 3 Ru; F to 1 Ru (×2); O to 2 Ru", "after": "Ru to 3 Ru; F to 1 Ru; F to 3 Ru; O to 2 Ru"}, "top_above_the_minimum_before_it_eV": {"our DFT code": 0.092, "VASP": 0.091, "difference": "0.001 eV, of values near zero"}, "top_above_the_minimum_after_it_eV": {"our DFT code": 0.594, "VASP": 0.592, "difference": "0.002 eV, 0.3% of their mean size"}, "run_times": ["r²SCAN+rVV10 single point on a slab in our DFT code, with a search for lower electronic states, 3 runs (69 atoms): 170 to 294 s each on 16 vCPUs (AMD EPYC)."]}